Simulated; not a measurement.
{"film": "amorphous In–Ga–Zn oxide (In:Ga:Zn = 1:3:6)", "defect": "an added O₂ molecule", "series": "O₂ molecules in amorphous In–Ga–Zn oxide (In:Ga:Zn = 1:3:6), from site to site", "method": "Plane-wave PAW DFT in our DFT code, at the one k-point (¼, ¼, ¼) and at the film's own fixed lattice. r²SCAN found the structures, with the middle of a smooth cutoff at 330 eV in the searches and then at 540 eV. HSE06, DD-PBE0 and HISS are single points at those structures, at 510 eV. DD-PBE0 has 1/ε∞ = 0.288 of exact exchange, by the film's calculated ε∞, and HISS is a double range-separated hybrid. An even number of electrons was relaxed without spin, and then tested for a lower magnetic state in r²SCAN, but not in the hybrids. \"HSE06, relaxed\" is no single point, but has each structure converged again in HSE06. At each charge DFT relaxed starting structures about the site. Where a first round of those gave a form of the wanted sort, with an even number of electrons, a learned potential proposed more. The lowest form of that sort was taken, which needn't be the lowest in the cell. Where hops were searched, it then settled, step by step, into any lower minimum that it reaches with its charge kept, either over less than 0.2 eV or, if that minimum is no hop away, by a way no higher than its lowest hop. The film wasn't annealed about it. The two added O stay bonded: as a molecule at 0, a superoxide at −1 and a peroxide at −2. Unlike other even forms, the molecule was relaxed with spin, as a triplet, and has to keep at least 1.4 of its spin of 2 on its own atoms. Two separate added O may lie lower, and so may the charge −4, as two oxide ions. The first starts lay within about 3.5 Å of the chosen O, and were followed wherever they relaxed to. No dispersion correction was added, which would lower a molecule's energy in the film. Its turning and rattling are treated as harmonic vibrations, which is crude in a wide void. A hop moves the defect by over 1.5 Å, or changes which anions are bonded to each other. It keeps its charge all the way, and in r²SCAN has a barrier back of at least 0.15 eV. Ways on which the charge leaves for a band weren't aimed at, and don't count. A hop may only cross the void that it's in, and leaving that can take several times as much, so the lowest doesn't show how mobile it is. It starts beside its cell's widest void, so the barriers to leaving that are probably higher than those between narrower places. Only the triplet's moves to other voids were aimed at, and at most sites only to those in which the molecule has at least 1.6 of its spin. That shuts out narrow voids, and any where it shares its spin with the film's O. A way counts if it keeps 1.4 at every minimum, though it may have less at a saddle. Splitting, or bonding to the film's O as a singlet, may be easier. A hop's barrier is r²SCAN's highest saddle over the start, with no zero-point energy or correction for images. Where it has several, those within 0.1 eV of that one were tested too, and some lower ones, as where its prefactor is large. Its rate adds the waiting time over any of them that lengthens the wait by a quarter or more in some method. An untested one may still be the slowest. A rate is along that one way, and counts no time in any minimum but the start. A hop's end may fall further. A single hop may be undone, so these aren't the activation energies of diffusion. Climbing-image nudged elastic bands (NEBs) ran towards the likeliest neighbouring minima. A saddle was sought at each hump, and any that converged was relaxed down both sides, until saddles, or NEBs with no hump, joined the two ends, or a few rounds had run. The lowest hops found are given, with each sort of end in turn. Rates are from harmonic transition-state theory with quantum modes and no thermal expansion, times Skodje and Truhlar's tunnelling factor for a parabolic barrier. A prefactor is one saddle's rate divided by exp(−barrier/kT), so it includes the zero-point energy, which the barrier leaves out. Every method's rate has r²SCAN's prefactor, in which any other mode within 15 cm⁻¹ of zero counts as 15. The modes are the whole cell's, at the lower cutoff. Structures and charges are r²SCAN's. A way that was still unjoined after a few rounds of NEBs was dropped, unless those put it under every joined hop, in which case more were run. In, Ga and Zn count as bonded to O, F or N within 2.65, 2.35 and 2.5 Å, and to Cl within 0.35 more. Two anions are bonded within 2.1 Å, or 2.3 with Cl. A metal's count of O leaves out an added O₂. Its bond to O is broken or made if it passes that length by 0.15 Å on both sides.", "film's_making": "The film is modelled by 8 cubic, periodic and stoichiometric cells of 154 atoms, with no surface and no hydrogen of their own. A learned potential cooled each from a melt, at 10 K/ps from 1,900 to 700 K, at no pressure. r²SCAN relaxed the cells to zero pressure, though a cube keeps a shear stress of about 1 GPa, and aged them: it put a vacancy (neutral, and +2) or a proton at each O, or a hydride beside each metal atom, relaxed, undid that and relaxed again, and kept any form that was over 0.04 eV lower with no O–O or metal–metal bond. A wider search can still find lower ones. A sputtered or ALD film isn't made so, and its structure may differ.", "known_errors": "At 14 sites of seven such defects in two compositions, r²SCAN's search was repeated with about twice the starts and paths. Two, of F and Cl in an O's place, found lower starts and hadn't ended. Of the others' 14 lowest barriers, eight stayed within 0.05 eV, and six fell, by 3 to 23%, so a lower hop is often missed. Converged again in cells four times as large, in r²SCAN at the lower cutoff, 13 barriers moved by 0.06 eV (root mean square; 4% of their mean), and one of them by about 20%. Another, which moves 26 atoms, didn't converge there. At the same structures, 94 r²SCAN barriers, none of them O₂'s, differed in VASP by 0.05 eV (root mean square; 4% of their mean), and the oxide ion's by 9%. Against the RPA at the same structures, 131 barriers of F, Cl, N₂ and the oxide ion differed by 8% in r²SCAN, 4% in HSE06, 5% in DD-PBE0 and 14% in HISS (root mean squares, over their mean of 1.3 eV). These defects' prefactors weren't tested, and nor was the harmonic approximation.", "lab_check": "We know of no measured barrier or rate that is surely this defect's, so these values are unchecked.", "cell": {"atoms": "In7 Ga21 Zn42 O84", "side_Å": 12.38, "film's_density_g/cm³": 5.44}, "site": "cell 2, site 152, an O that was chosen beside its cell's widest void", "charges": [{"charge": "0", "start": {"it_is": "a triplet O₂ molecule", "bonds": ["O–O at 1.216 Å"], "its_anions": [{"atom": "O", "its_metals_(and_how_many_O_each_has)": "Zn at 2.43 Å (3 O)", "Bader_charge_e": -0.09, "spin": 0.86}, {"atom": "O", "its_metals_(and_how_many_O_each_has)": "none", "Bader_charge_e": -0.08, "spin": 0.88}]}, "other_charges'_lowest_forms,_with_electrons_at_the_conduction_edge": {"−1": {"away_Å": 0.2, "over_this_start,_with_that_move_but_no_barrier_eV": {"r²SCAN": -0.64, "HSE06": -0.96, "DD-PBE0": -1.41, "HISS": -1.41, "HSE06, relaxed": -0.96}}, "−2": {"away_Å": 6.7, "over_this_start,_with_that_move_but_no_barrier_eV": {"r²SCAN": -0.67, "HSE06": -1.25, "DD-PBE0": -2.22, "HISS": -2.35, "HSE06, relaxed": -1.29}}}, "search": "12 relaxations at neighbouring places, 6 NEBs and 4 saddles, some of which may be the same", "hops": "None with a converged saddle, and its charge and spin kept all the way, was found within about 3.5 eV, which doesn't show that there is none.", "notes": ["In r²SCAN, HSE06, DD-PBE0, HISS and relaxed HSE06, another charge's lowest form lies under this one, so it may sooner change its charge in a film that has free electrons. Doing so in place may take more."]}], "note_on_the_runs": "A run of rough relaxations has up to four, with the time of all and the steps of the longest.", "run_times": ["rough r²SCAN relaxations of a search, in our DFT code, 3 runs (156 atoms): 875 to 1,791 s each on 8 vCPUs (AMD EPYC 9755).", "rough r²SCAN bands, with their saddles and descents, in our DFT code, 6 runs (156 atoms): 209 to 7,685 s each on 8 vCPUs (AMD EPYC, AMD EPYC 9755)."]}